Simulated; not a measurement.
{"series": "Adsorption of Hhfac on rutile SnO₂(110)", "what_changes": "how the surface is ended", "about": "These values are gathered from the members' own records, and the series may have further members that aren't given here. A pair of members is compared in the methods that have both. The methods disagree on it if two put it in opposite orders, each by more than any stated margin, and it's otherwise too close to tell if one is within that margin. Signs are counted likewise. A percentage is null where the mean size is within the margin. Agreement between methods doesn't show that they're right.", "quantities": [{"quantity": "adsorption energy, in eV", "methods_and_checks": ["Plane-wave PAW DFT, with one adsorbate in a periodic slab's cell. A learned potential proposed the poses, r²SCAN+rVV10 relaxed the best, and the other functionals took its lowest structure, which they relaxed again on metals and left as it was elsewhere, so another form may be lower in them. Each value is for the lowest structure found in which the adsorbate stays whole, counted from the clean slab and the free adsorbate, and is negative for binding. A member that reacted in every start, or in effect in its lowest structure, is missing. Reactions weren't searched for and no barrier was calculated, so a member with no remark on a lower product may be only metastable too. Members can also differ in their cell, as each one's coverage shows, and unlike surfaces in their slab's thickness and in how fully they're ended."], "members": [{"member": "bare rutile SnO₂(110)", "note": "0.8 per nm²; O bonded to the surface's Sn at 2.03 Å, hydrogen-bonded; the search also met a lower product of a reaction, at -3.24 eV in r²SCAN+rVV10; its class is unchecked against measurements", "r²SCAN+rVV10": -2.49, "rev-vdW-DF2": -1.76, "RPBE-D3": -1.21, "HSE06-D3": -2.34, "ωB97M-V": -2.77}, {"member": "fluorinated rutile SnO₂(110), with 4.7 terminal F and 4.7 bridging F per nm²", "note": "0.8 per nm²; hydrogen-bonded; its class is unchecked against measurements; its own record has a doubt", "r²SCAN+rVV10": -0.7, "rev-vdW-DF2": -0.46, "RPBE-D3": -0.37, "HSE06-D3": -0.54}, {"member": "hydroxylated rutile SnO₂(110), with 4.7 terminal OH and 4.7 bridging OH per nm²", "note": "0.8 per nm²; hydrogen-bonded; its class is unchecked against measurements", "r²SCAN+rVV10": -0.86, "rev-vdW-DF2": -0.65, "RPBE-D3": -0.53, "HSE06-D3": -0.71, "ωB97M-V": -0.84}], "agreement": {"margin": 0.05, "all methods": {"on_each_member's_sign": {"agree": 3, "disagree": 0}, "on_each_pair's_order": {"agree": 3, "disagree": 0}}, "rev-vdW-DF2 against r²SCAN+rVV10": {"on_each_member's_sign": {"agree": 3, "disagree": 0}, "on_each_pair's_order": {"agree": 3, "disagree": 0}, "mean_difference": 0.393, "mean_absolute_difference_as_percent_of_the_mean_size": 29.1, "mean_absolute_difference_in_changes_between_members_as_percent_of_their_mean_size": 29.1}, "RPBE-D3 against r²SCAN+rVV10": {"on_each_member's_sign": {"agree": 3, "disagree": 0}, "on_each_pair's_order": {"agree": 3, "disagree": 0}, "mean_difference": 0.647, "mean_absolute_difference_as_percent_of_the_mean_size": 47.9, "mean_absolute_difference_in_changes_between_members_as_percent_of_their_mean_size": 53.1}, "HSE06-D3 against r²SCAN+rVV10": {"on_each_member's_sign": {"agree": 3, "disagree": 0}, "on_each_pair's_order": {"agree": 3, "disagree": 0}, "mean_difference": 0.153, "mean_absolute_difference_as_percent_of_the_mean_size": 11.4, "mean_absolute_difference_in_changes_between_members_as_percent_of_their_mean_size": 0.6}, "ωB97M-V against r²SCAN+rVV10": {"on_each_member's_sign": {"agree": 2, "disagree": 0}, "on_each_pair's_order": {"agree": 1, "disagree": 0}, "mean_difference": -0.13, "mean_absolute_difference_as_percent_of_the_mean_size": 9.0, "mean_absolute_difference_in_changes_between_members_as_percent_of_their_mean_size": 18.4}}}]}